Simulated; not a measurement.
{"what": "One C atom of 25 eV hits bare Si(100), with buckled dimers (p(2×2)), along the normal, as an ion from a plasma would", "aimed_at": "a point 0.1 Å from the highest Si atom", "series": "Other records change one of the energy, the projectile, the angle, the aim and the surface.", "method": "Born–Oppenheimer dynamics on r²SCAN forces from plane-wave PAW DFT in VASP, at a cutoff of 400 eV, with the PAW files Si_GW, H_GW and C_GW_new, the Γ point, Gaussian smearing of 0.08 eV and no dipole correction. Our script moved the atoms by velocity Verlet, with a varying time step. The slab was relaxed in r²SCAN, to forces of 0.04 eV/Å, and starts at rest, with no thermal or zero-point motion. The C arrives as a neutral atom with 25 eV far from the surface, and stands for an ion that has been neutralised on its way in. It starts spin-polarised, and the total spin is free to change. A lower spin is tried as it nears an atom, and is taken once it's the lower state, with the difference going into the projectile's motion. The atoms at the slab's back are on weak springs, with friction and a mass of at least 16 daltons, so that they take up the shock as a deep solid would. Atoms over 6.1 Å to the side of the first contact have a weaker friction, which takes up what would have spread sideways, unless the projectile has touched them or they're off their sites. Spin-polarised states are tried as atoms come loose. They're also tried every 70 steps while a bond is broken. From 26 fs on, up to 32 more trials come every four steps while a recoil of B, C, N, O, S, Se, Mo or W that has been torn from its bonds has no moment, or has come back with a high spin (when a lower one is tried), and up to 20 of them every ten steps while a bond is broken and there's no spin. A torn recoil counts as loose. If a trial's state is lower, and the atom or group that gains the moment is loose, that gets the difference back as motion, having been pulled back by too high a state. Otherwise the difference is lost. Whatever comes clear of the slab is taken out of the cell, and its energy is corrected for the rest of its way by calculating it and the slab apart. The run ends 60 fs after the last atom had 1 eV or was on its way out, or at a limit of time or steps. It goes on for up to 510 fs after the hardest collision while a halogen, or a projectile heavier than He, is driven in and most of the energy is potential, since it may then rebound. This one first stopped at 168 fs, and was continued in case a displaced atom had been slow only at its turning point. If a bond has changed, an atom other than H is over 2 Å from its place, or the slab has gained or lost an atom, it's then relaxed with its back held, which is a sudden quench. Any fall to another spin state that VASP made by itself, between trials, counts in the total's error.", "surface": "The slab was cut from the bulk crystal, with 7 atomic layers and an H-capped back. The lowest 2 layers and their H are held. The p(2×2) buckling stands in for the real face's closely related c(4×2). For this impact it was repeated sideways, to 2 times the area and thickened by 2.7 Å of its crystal. The cell is Si₁₄₄H₃₂, over 236 Å², and 11.9 Å thick. Here only 64 atoms count as its back, and the rest are free.", "known_errors": "This is one trajectory, and no yield or mean. The first collision changes smoothly with the aim and the energy, but what leaves and what damage stays can change wholly with a shift of a few tenths of an Å, as a real surface's vibrations would bring. The surface is undamaged, where one under a plasma is soon disordered. The electrons stay in their ground state, so an ion's neutralisation energy and any heating of the electrons are left out. A real atom needs spin–orbit coupling to change its total spin, and so may well keep it through a collision in which this one loses it. The usual cells' sizes and frictions were tested with the learned potential NEP89 and a ZBL repulsion, on 780 impacts of Ar at 25 to 75 eV on 13 surfaces, against cells of about 800 to 1,500 atoms, which for the amorphous ones were wider but no deeper. The projectile's fate was the same in 97%, and the energy that it kept differed by a mean 0.4% of the impact's. Where either cell lost an atom off its top, both lost as many in about 70%. The counts of broken bonds differed by 28% of their mean. This sort of impact hasn't been checked against measurements.", "depths": "Depths count down from the host's top, which is the highest atom of its own elements in the slab at rest, outside any loose molecule, and are negative above that. Bonds are judged by distance.", "first_atoms_near_the_line_of_flight_in_r²SCAN": [{"atom": "Si", "depth_Å": 0.01, "off_the_line_by_Å": 0.1, "bonded_to": "3 Si", "its_shortest_bond_Å": 2.32}, {"atom": "Si", "depth_Å": 1.45, "off_the_line_by_Å": 1.82, "bonded_to": "4 Si", "its_shortest_bond_Å": 2.33}, {"atom": "Si", "depth_Å": 1.45, "off_the_line_by_Å": 1.99, "bonded_to": "4 Si", "its_shortest_bond_Å": 2.33}, {"atom": "Si", "depth_Å": 4.31, "off_the_line_by_Å": 1.22, "bonded_to": "4 Si", "its_shortest_bond_Å": 2.33}], "outcome_in_r²SCAN": "The C is reflected, and keeps 3.98 eV (15.9% of its energy). Nothing else leaves within 524 fs. Once relaxed, atoms of the slab that have moved by over 1 Å: 1 Si (it began level with the host's top). The furthest move is 4.56 Å. Bonds between its remaining atoms that are broken: 2 Si–Si. New ones: 8 Si–Si (2.36 to 2.76 Å).", "the_trajectory_in_r²SCAN": {"fs": 524, "steps": 240, "the_projectile's_greatest_depth_Å": -0.99, "its_closest_approaches_Å": {"Si": 1.09}, "falls_to_a_lower_electronic_state": ["0.01 eV at 48 fs", "0.01 eV at 69 fs", "0.07 eV at 108 fs", "0.03 eV at 194 fs"], "what_came_clear": [{"what": "C", "through": "the top", "clear_after_fs": 34, "kinetic_energy_far_away_eV": 3.98, "degrees_from_the_normal": 24, "turned_by_degrees": 156, "cost_of_the_rest_of_its_way_when_taken_out_eV": 0.25}], "greatest_kinetic_energy_of_one_of_the_slab's_atoms_eV": {"Si": {"in_the_trajectory": 21.44, "from_a_head-on_collision_of_two_free_atoms": 20.98}}, "where_the_energy_is_at_the_end_eV": {"the_motion_of_all_that_left": 3.98, "the_motion_of_all_that_stayed": 4.59, "potential_energy": 8.3, "taken_up_by_friction": 7.9, "lost_in_changes_of_electronic_state": 0.16, "lost_by_the_total's_error": 0.07}, "some_steps": {"columns": ["fs", "the projectile's depth, Å", "its kinetic energy, eV", "its nearest atom, Å", "the slab's kinetic energy, eV", "the potential energy, eV"], "rows": [[0.4, -3.51, 25.29, "Si 3.52", 0.0, -0.3], [3.6, -2.88, 25.81, "Si 2.89", 0.0, -0.81], [6.6, -2.25, 26.98, "Si 2.25", 0.01, -2.0], [9.6, -1.62, 26.97, "Si 1.62", 0.01, -2.03], [13.2, -1.03, 3.66, "Si 1.09", 4.37, 17.11], [15.1, -1.02, 1.91, "Si 1.24", 16.72, 6.15], [22.1, -1.59, 4.85, "Si 2.66", 19.2, 0.86], [29.5, -2.17, 4.35, "Si 3.54", 18.82, 1.71], [70.1, null, null, null, 10.25, 10.55], [488.4, null, null, null, 3.89, 9.54]]}}, "the_hardest_collision": {"about": "The step with the greatest force on the projectile, before anything had left. Its potential energy counts from the slab at rest and the projectile far away, and is a single point in each method on r²SCAN's structures. ", "fs": 13.2, "depth_Å": -1.03, "nearest_atom": "Si", "distance_Å": 1.09, "r²SCAN_force_eV_per_Å": 96.7, "the_projectile's_kinetic_energy_eV": 3.66, "potential_energy_eV": {"r²SCAN": 17.11, "r²SCAN+rVV10": 17.06, "PBEsol": 16.62, "RPBE": 17.54}, "the_methods'_spread": "0.92 eV, which is 4% of the impact's energy"}, "afterwards": {"about": "The slab was relaxed in r²SCAN to forces of 0.07 eV/Å, which can leave a few tenths of an eV of strain. The lasting energy is that of this slab, and of each atom or group that was taken out, relaxed and at rest, over the untouched slab's and the free projectile's. The other methods' are single points on r²SCAN's structures. One k-point couples the damage to its periodic images, so each method's value includes +0.68 eV, by which a shifted 2×2 mesh changes r²SCAN's on the same structures.", "lasting_energy_eV (negative is downhill)": {"r²SCAN": 4.84, "r²SCAN+rVV10": 4.73, "PBEsol": 3.77, "RPBE": 4.54}, "methods_on_its_sign": "they agree", "starting_places_with_no_like_atom_within_1_Å": "1 Si", "the_furthest_moves_of_over_1_Å": ["Si from -0.09 -0.03 -0.01 to 0.79 1.93 -4.03"]}, "starting_structure": {"about": "36 atoms at and beneath the first contact, relaxed in r²SCAN. All places are in Cartesian Å, with x and y from the aim, and z from the host's top. The line of flight crosses x = y = 0 at z = -0.01.", "cell": [[10.872, 10.872, 0.0], [-10.872, 10.872, 0.0], [0.0, 0.0, 25.9]], "r²SCAN_gap_on_these_k-points_eV": 0.43, "atoms": ["Si 4.44 0.87 0.00", "Si -1.00 -4.56 0.00", "Si -1.00 6.31 0.00", "Si -6.43 0.87 0.00", "Si -0.09 -0.03 -0.01", "Si -3.97 3.84 -0.70", "Si 1.47 -1.60 -0.71", "Si 2.88 2.43 -0.71", "Si -2.56 -3.00 -0.71", "Si 0.66 -3.66 -1.43", "Si -4.78 1.78 -1.43", "Si 6.10 1.78 -1.43", "Si 3.53 -0.79 -1.44", "Si -1.91 4.65 -1.43", "Si 0.82 1.62 -1.45", "Si -1.75 -0.95 -1.45", "Si 3.69 4.49 -1.45", "Si -4.62 -3.81 -1.45", "Si -0.55 3.14 -2.67", "Si -3.26 0.42 -2.67", "Si 4.89 -2.30 -2.68", "Si 2.17 -5.02 -2.67", "Si 2.18 0.41 -2.98", "Si -0.54 -2.30 -2.98", "Si 4.90 3.13 -2.98", "Si -3.26 -5.02 -2.98", "Si -1.93 1.80 -4.08", "Si 0.84 4.47 -4.08", "Si -4.60 -0.96 -4.08", "Si 3.51 -3.64 -4.08", "Si 0.79 -0.92 -4.31", "Si 3.55 1.75 -4.31", "Si -1.88 -3.68 -4.31", "Si -0.60 0.47 -5.55", "Si 2.19 -2.32 -5.55", "Si 2.16 3.15 -5.55"]}, "run_times": ["r²SCAN relaxation in VASP (176 atoms): 1,310 s on 32 vCPUs (Intel Xeon).", "single points of a free atom or molecule in VASP, in several spin states (r²SCAN) (1 atoms): 41 s on 16 vCPUs (Intel Xeon).", "a leg of a r²SCAN trajectory in VASP, 9 runs (177 atoms): 4,756 to 7,843 s each on 32 vCPUs (AMD EPYC).", "r²SCAN relaxation in VASP, after an impact, 2 runs (176 atoms): 1,702 to 3,261 s each on 32 vCPUs (AMD EPYC).", "single points in VASP (r²SCAN, r²SCAN+rVV10, PBEsol, RPBE), 3 runs (176 to 177 atoms): 286 to 1,090 s each on 32 vCPUs (AMD EPYC, Intel Xeon).", "single points of a free atom or molecule in VASP, in several spin states (r²SCAN, r²SCAN+rVV10, PBEsol, RPBE) (1 atoms): 68 s on 16 vCPUs (Intel Xeon).", "single point in VASP (r²SCAN), 2 runs (176 atoms): 540 to 1,806 s each on 32 vCPUs (AMD EPYC, Intel Xeon).", "r²SCAN single point in VASP, with Bader's charges by critic2 (176 atoms): 283 s on 32 vCPUs (AMD EPYC)."]}